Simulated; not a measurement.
{"series": "Adsorption of fluorinating gases on amorphous Si₃N₄ with 4.3 NH₂ and 4.3 NH per nm²", "what_changes": "the gas", "about": "These values are gathered from the members' own records, and the series may have further members that aren't given here. A pair of members is compared in the methods that have both. The methods disagree on it if two put it in opposite orders, each by more than any stated margin, and it's otherwise too close to tell if one is within that margin. Signs are counted likewise. A percentage is null where the mean size is within the margin. Agreement between methods doesn't show that they're right.", "quantities": [{"quantity": "adsorption energy, in eV", "methods_and_checks": ["Plane-wave PAW DFT, with one adsorbate in a periodic slab's cell. A learned potential proposed the poses, r²SCAN+rVV10 relaxed the best, and the other functionals took its lowest structure, which they relaxed again on metals and left as it was elsewhere, so another form may be lower in them. Each value is for the lowest structure found in which the adsorbate stays whole, counted from the clean slab and the free adsorbate, and is negative for binding. A member that reacted in every start, or in effect in its lowest structure, is missing. Reactions weren't searched for and no barrier was calculated, so a member with no remark on a lower product may be only metastable too. Members can also differ in their cell, as each one's coverage shows, and unlike surfaces in their slab's thickness and in how fully they're ended."], "members": [{"member": "HF", "note": "0.9 per nm²; hydrogen-bonded; counted from a metastable form of the clean slab; its class is unchecked against measurements", "r²SCAN+rVV10": -1.0, "rev-vdW-DF2": -0.95, "RPBE-D3": -0.93, "HSE06-D3": -0.93, "ωB97M-V": -0.89}, {"member": "NF3", "note": "0.9 per nm²; no bond to the surface; counted from a metastable form of the clean slab; the search also met a lower product of a reaction, at -8.42 eV in r²SCAN+rVV10; its class is unchecked against measurements", "r²SCAN+rVV10": -0.3, "rev-vdW-DF2": -0.21, "RPBE-D3": -0.15, "HSE06-D3": -0.19, "ωB97M-V": -0.28}, {"member": "SF6", "note": "0.9 per nm²; no bond to the surface; counted from a metastable form of the clean slab; its class is unchecked against measurements", "r²SCAN+rVV10": -0.31, "rev-vdW-DF2": -0.23, "RPBE-D3": -0.26, "HSE06-D3": -0.29, "ωB97M-V": -0.31}, {"member": "ClF3", "note": "0.9 per nm²; Cl bonded to the surface's N at 2.09 Å, hydrogen-bonded, reaching below the outermost atoms; counted from a metastable form of the clean slab; the search also met a lower product of a reaction, at -4.44 eV in r²SCAN+rVV10; its class is unchecked against measurements", "r²SCAN+rVV10": -1.53, "rev-vdW-DF2": -1.59, "RPBE-D3": -1.51, "HSE06-D3": -1.2, "ωB97M-V": -0.97}, {"member": "XeF2", "note": "0.9 per nm²; no bond to the surface; counted from a metastable form of the clean slab; the search also met a lower product of a reaction, at -5.25 eV in r²SCAN+rVV10; its class is unchecked against measurements", "r²SCAN+rVV10": -0.5, "rev-vdW-DF2": -0.42, "RPBE-D3": -0.44, "HSE06-D3": -0.49, "ωB97M-V": -0.52}], "agreement": {"margin": 0.05, "all methods": {"on_each_member's_sign": {"agree": 5, "disagree": 0}, "on_each_pair's_order": {"agree": 9, "disagree": 0, "too_close_to_tell": 1}}, "rev-vdW-DF2 against r²SCAN+rVV10": {"on_each_member's_sign": {"agree": 5, "disagree": 0}, "on_each_pair's_order": {"agree": 9, "disagree": 0, "too_close_to_tell": 1}, "mean_difference": 0.048, "mean_absolute_difference_as_percent_of_the_mean_size": 9.9, "mean_absolute_difference_in_changes_between_members_as_percent_of_their_mean_size": 10.5}, "RPBE-D3 against r²SCAN+rVV10": {"on_each_member's_sign": {"agree": 5, "disagree": 0}, "on_each_pair's_order": {"agree": 9, "disagree": 0, "too_close_to_tell": 1}, "mean_difference": 0.07, "mean_absolute_difference_as_percent_of_the_mean_size": 9.6, "mean_absolute_difference_in_changes_between_members_as_percent_of_their_mean_size": 8.9}, "HSE06-D3 against r²SCAN+rVV10": {"on_each_member's_sign": {"agree": 5, "disagree": 0}, "on_each_pair's_order": {"agree": 9, "disagree": 0, "too_close_to_tell": 1}, "mean_difference": 0.108, "mean_absolute_difference_as_percent_of_the_mean_size": 14.8, "mean_absolute_difference_in_changes_between_members_as_percent_of_their_mean_size": 23.2}, "ωB97M-V against r²SCAN+rVV10": {"on_each_member's_sign": {"agree": 5, "disagree": 0}, "on_each_pair's_order": {"agree": 9, "disagree": 0, "too_close_to_tell": 1}, "mean_difference": 0.134, "mean_absolute_difference_as_percent_of_the_mean_size": 19.5, "mean_absolute_difference_in_changes_between_members_as_percent_of_their_mean_size": 40.3}}}]}